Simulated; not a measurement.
{"material": "Pna2₁ ZnCl₂(010) on P-4m2 AlGaAs₂(001) [zincblende (100)]", "family": "junctions of semiconductors and insulators", "design": {"substrate": "AlGaAs2", "film": "ZnCl2", "fit": 1}, "method": "One abrupt interface between two stoichiometric slabs in vacuum, at 0 K, with the film strained to the substrate. Indices are on the axes of each space group's standard setting. Each crystal was relaxed beforehand in r²SCAN+rVV10 in VASP. The learned potential PET-MAD ranked its faces and endings, and with D3 chose the arrangement, and but for magnetic metals and some other magnets set the film's thinning and inner displacements and each slab's far face, which DFT holds as they are. r²SCAN+rVV10 in our DFT code (PAW, 480 eV, dipole correction) relaxed up to 6 Å on each side of the interface, and the same atoms of each slab alone, for up to three pairs of endings. The values are those of the pair with the highest work of separation less the cost of its two cuts, which is the potential's less what the bare slabs gain in DFT. Band edges are those of the unstrained bulk crystals in HSE06, plus any spin–orbit shift from r²SCAN in VASP, lined up by the atoms' potentials in each slab's middle, and followed to the interface along any field there.", "check_against_measurements": {"summary": "The valence offsets were compared with published measurements on 103 pairs, whatever face was measured, and the conduction offsets on 40, many of them derived from measured gaps. They were 0.91 and 0.93 eV off (root mean square). Half of the valence offsets were within 0.38 eV, but 19 missed by over 1 eV, and the worst by 3.9 eV. Sorted afterwards, those with a face that is said to be made neutral by a partly filled plane, or with a warning of a field, did no better than predicting no change, and those with a gap of over 6 eV were about 1.2 eV off. The work and the dipole are unchecked. About a fifth of the library was added after this comparison: most of its magnets, ordered alloys and semimetals, every crystal of over 24 atoms, and those with Pr, Nd or a noble gas.", "properties": {"valence offset": {"bar": "missed, with a mean error in a change of 0.92 eV, against a bar of 0.35 and 1.76 for predicting no change", "least_change_taken_as_resolved": "0.95 eV"}, "conduction offset": {"bar": "missed, with a mean error in a change of 0.70 eV, against a bar of 0.35 and 1.42 for predicting no change", "least_change_taken_as_resolved": "0.95 eV"}}}, "warnings": ["Under this face, AlGaAs₂'s ordered cell has planes with unlike shares of Ga and Al, where a random alloy's are alike. So its bare levels and the values belong to this ordering and ending, and needn't be the alloy's.", "AlGaAs₂ is a small ordered cell, which stands for a crystal whose mixed atoms are usually disordered. Its gap and band edges may differ from a random one's by a few tenths of an eV.", "Nothing tests how far the two crystals would react in time, or whether this interface could be grown. Other faces, endings or oxygen contents can give very different values."], "caution": "Some of these results are doubtful; see the notes after them.", "substrate": {"formula": "AlGaAs2", "space_group": "P-4m2", "lattice_lengths_A": [3.996, 3.996, 5.672], "face": "(001)", "cells_in_the_ending": 2, "outer_planes_before_relaxing": "Ga, As₂ at 1.4 Å, Al₂ at 2.8 Å", "on_the_relaxed_bare_face": "each element's outermost atom lies at a depth of 0.0 Å for Ga, 0.1 Å for As and 1.6 Å for Al", "hse06_gap_eV": 1.75, "r2scan_rvv10_gap_without_spin_orbit_coupling_eV": 1.46, "spin_orbit_coupling_included": true, "bare_ionisation_energy_eV": 5.21, "bare_electron_affinity_eV": 3.46}, "film": {"formula": "ZnCl2", "space_group": "Pna2_1", "lattice_lengths_A": [6.367, 7.531, 6.056], "face": "(010)", "cells_in_the_ending": 1, "outer_planes_before_relaxing": "ZnCl₂, ZnCl₂ at 1.9 Å", "on_the_relaxed_bare_face": "each element's outermost atom lies at a depth of 0.0 Å for Cl and 0.8 Å for Zn", "note": "The lattice lengths are the unstrained crystal's, and the bare levels the strained film's.", "hse06_gap_eV": 5.57, "r2scan_rvv10_gap_without_spin_orbit_coupling_eV": 4.61, "spin_orbit_coupling_included": true, "bare_ionisation_energy_eV": 9.06, "bare_electron_affinity_eV": 3.49}, "fit": "4 cells of ZnCl₂(010) on 10 of AlGaAs₂(001), with [001] along [1-30], in 159.7 Å² and 280 atoms; the film is strained by +4.3% and −0.8% in the plane and −0.8% along its normal", "values": {"valence_offset_eV": -2.88, "conduction_offset_eV": 0.93, "work_of_separation_J_per_m2": 0.69, "shortest_distance_across_A": 2.14, "interface_dipole_eV": 0.97, "alignment": "straddling (type I), with the lower conduction edge in AlGaAs₂ and the higher valence edge in AlGaAs₂"}, "standard_errors": {}, "definitions": {"valence_offset_eV": "The film's valence edge less the substrate's.", "conduction_offset_eV": "The film's conduction edge less the substrate's.", "work_of_separation_J_per_m2": "The energy to part the interface into two relaxed slabs, with the film still strained.", "shortest_distance_across_A": "The shortest distance between an atom of the substrate and one of the film.", "interface_dipole_eV": "How far joining raises the film's levels against the substrate's, from where a common vacuum level puts them."}, "search": ["the learned potential PET-MAD, with D3's dispersion, relaxed 64 placings of 2 pairs of endings, and has a work of separation of 0.69 J/m² for this one", "AlGaAs₂(001) is made neutral by a partly filled outer plane, and ends, before relaxing and in 2 cells of its face, in Ga, As₂ at 1.4 Å, Al₂ at 2.8 Å", "ZnCl₂ ends, before relaxing and in one cell of its face, in ZnCl₂, ZnCl₂ at 1.9 Å", "AlGaAs₂'s indices are on its ordered cell's axes, and its (001) is the (100) face of its parent zincblende"], "other_endings": ["in the same DFT with ZnCl₂ ending in another arrangement of the same planes, which ranks 0.23 J/m² behind: valence offset −2.85 eV, conduction offset +0.97 eV, dipole +1.33 eV and work of separation 0.47 J/m², with a bare ionisation energy of 9.39 eV for ZnCl₂ and Cl–Ga nearest across (its joined cell's furthest atom, of Zn, moved 3.02 Å; less sure, for next to no gap in the joined cell, a rearranged joined cell, a rearranged bare slab and the start of a reaction or of mixing)"], "bonding": "shortest distance across 2.14 Å (Cl–Ga, the film's atom first); contacts within 1.17 times their covalent radii and 0.7 Å of both atoms' shortest: Cl–Ga 4.4 per nm² at 2.14–2.48 Å, Zn–As 5.0 per nm² at 2.39–2.58 Å", "structure": {"cell_A": [[-3.996, 11.988, 0.0], [-11.988, -3.996, 0.0], [0.0, 0.0, 53.76]], "symbols": "Ga As As Al Al As As Ga Ga As As Al Al As As Ga Ga As As Al Al As As Ga Ga As As Al Al As As Ga Ga As As Al Al As As Ga Ga As As Al Al As As Ga Ga As As Al Al As As Ga Ga As As Al Al As As Ga Ga As As Al Al As As Ga Ga As As Al Al As As Ga Ga As As Al Al As As Ga Ga As As Al Al As As Ga Ga As As Al Al As As Ga Ga As As Al Al As As Ga Ga As As Al Al As As Ga Ga As As Al Al As As Ga Ga As As Al Al As As Ga Ga As As Al Al As As Ga Ga As As Al Al As As Ga Ga As As Al Al As As Ga Cl Cl Zn Zn Cl Cl Cl Cl Zn Zn Cl Cl Cl Cl Zn Zn Cl Cl Cl Cl Zn Zn Cl Cl Cl Cl Zn Zn Cl Cl Cl Cl Zn Zn Cl Cl Cl Cl Zn Zn Cl Cl Cl Cl Zn Zn Cl Cl Cl Cl Zn Zn Cl Cl Cl Cl Zn Zn Cl Cl Cl Cl Zn Zn Cl Cl Cl Cl Zn Zn Cl Cl Cl Cl Zn Zn Cl Cl Cl Cl Zn Zn Cl Cl Cl Cl Zn Zn Cl Cl Cl Cl Zn Zn Cl Cl Cl Cl Zn Zn Cl Cl Cl Cl Zn Zn Cl Cl Cl Cl Zn Zn Cl Cl Cl Cl Zn Zn Cl Cl", "substrate_atoms": 160, "positions_from_the_learned_potential_A": [[-7.99, -0.0, 6.84], [-7.99, 5.71, 6.89], [-7.99, 2.28, 6.89], [-9.99, 5.99, 8.38], [-9.99, 1.99, 8.38], [-5.99, 3.99, 9.82], [-10.0, 3.99, 9.82], [-7.99, 0.0, 11.23], [-7.99, 4.0, 11.23], [-7.99, 5.99, 12.65], [-7.99, 2.0, 12.65], [-9.99, 5.99, 14.07], [-9.99, 2.0, 14.07], [-5.99, 4.0, 15.48], [-9.99, 4.0, 15.48], [-7.99, 0.0, 16.91], [-7.99, 4.0, 16.91], [-7.99, 5.99, 18.33], [-7.99, 2.0, 18.33], [-9.99, 5.99, 19.74], [-9.99, 2.0, 19.74], [-5.99, 4.0, 21.16], [-9.99, 4.0, 21.16], [-8.0, -0.01, 22.59], [-7.99, 4.02, 22.58], [-8.0, 6.0, 24.02], [-7.98, 2.02, 23.97], [-10.0, 6.1, 25.46], [-9.97, 2.0, 25.36], [-5.91, 4.0, 26.8], [-10.06, 3.99, 26.81], [-7.98, 4.26, 27.89], [-11.99, 4.0, 6.84], [-7.99, -2.28, 6.89], [-11.99, 6.28, 6.89], [-9.99, -2.0, 8.38], [-13.99, 5.99, 8.38], [-9.98, 7.99, 9.82], [-13.99, 7.99, 9.82], [-11.99, 4.0, 11.23], [-11.99, 7.99, 11.23], [-7.99, -2.0, 12.65], [-11.99, 5.99, 12.65], [-9.99, -2.0, 14.07], [-13.99, 5.99, 14.07], [-9.99, 7.99, 15.48], [-13.99, 7.99, 15.48], [-11.99, 4.0, 16.91], [-11.99, 7.99, 16.91], [-7.99, -2.0, 18.33], [-11.99, 5.99, 18.33], [-9.99, -2.0, 19.74], [-13.99, 5.99, 19.74], [-9.99, 7.99, 21.16], [-13.99, 7.99, 21.16], [-11.98, 4.03, 22.58], [-11.99, 8.01, 22.58], [-8.02, -2.01, 24.02], [-11.98, 6.03, 24.02], [-10.04, -2.01, 25.42], [-13.98, 6.01, 25.44], [-9.67, 8.05, 26.94], [-14.19, 8.01, 26.92], [-11.91, 7.86, 27.57], [-4.0, 11.99, 6.84], [-11.99, 1.71, 6.89], [-11.99, -1.71, 6.89], [-2.0, 5.99, 8.38], [-2.0, 1.99, 8.38], [-9.98, -0.0, 9.82], [-2.0, 3.99, 9.82], [0.0, 0.0, 11.23], [-11.99, 0.0, 11.23], [-11.99, 2.0, 12.65], [-11.99, -2.0, 12.65], [-2.0, 5.99, 14.07], [-2.0, 2.0, 14.07], [-9.99, 0.0, 15.48], [-2.0, 4.0, 15.48], [0.0, 0.0, 16.91], [-11.99, 0.0, 16.91], [-11.99, 2.0, 18.33], [-11.99, -2.0, 18.33], [-2.0, 5.99, 19.74], [-2.0, 2.0, 19.74], [-9.99, 0.0, 21.16], [-2.0, 4.0, 21.16], [-15.98, 7.98, 22.59], [-11.99, -0.01, 22.56], [-11.96, 2.01, 23.95], [-12.01, -1.99, 23.99], [-13.95, 2.05, 25.33], [-2.06, 1.96, 25.36], [-9.93, 0.02, 26.78], [-2.14, 4.03, 26.67], [-12.07, 0.05, 27.83], [-4.0, 4.0, 6.84], [-4.0, 9.7, 6.89], [-4.0, 6.28, 6.89], [-6.0, 9.99, 8.38], [-5.99, 5.99, 8.38], [-13.98, 3.99, 9.82], [-6.0, 7.99, 9.82], [-4.0, 4.0, 11.23], [-4.0, 7.99, 11.23], [-4.0, 9.99, 12.65], [-4.0, 5.99, 12.65], [-5.99, 9.99, 14.07], [-5.99, 5.99, 14.07], [-13.99, 4.0, 15.48], [-5.99, 7.99, 15.48], [-4.0, 4.0, 16.91], [-4.0, 7.99, 16.91], [-4.0, 9.99, 18.33], [-4.0, 5.99, 18.33], [-5.99, 9.99, 19.74], [-5.99, 5.99, 19.74], [-13.99, 4.0, 21.16], [-5.99, 7.99, 21.16], [-4.0, 4.01, 22.58], [-3.99, 8.0, 22.56], [-3.98, 9.97, 24.01], [-4.0, 6.03, 23.99], [-5.98, 9.84, 25.43], [-5.99, 6.08, 25.43], [-13.74, 3.99, 26.86], [-6.25, 7.95, 27.0], [-3.99, 8.05, 27.6], [-7.99, 7.99, 6.84], [-4.0, 1.71, 6.89], [-7.99, 10.27, 6.89], [-6.0, 2.0, 8.38], [-9.99, 9.99, 8.38], [-1.99, -0.0, 9.82], [-6.0, -0.0, 9.82], [-7.99, 7.99, 11.23], [-4.0, 0.0, 11.23], [-4.0, 2.0, 12.65], [-7.99, 9.99, 12.65], [-5.99, 2.0, 14.07], [-9.99, 9.99, 14.07], [-2.0, 0.0, 15.48], [-5.99, 0.0, 15.48], [-7.99, 7.99, 16.91], [-4.0, 0.0, 16.91], [-4.0, 2.0, 18.33], [-7.99, 9.99, 18.33], [-5.99, 2.0, 19.74], [-9.99, 9.99, 19.74], [-2.0, 0.0, 21.16], [-5.99, 0.0, 21.16], [-7.99, 7.99, 22.59], [-4.0, -0.03, 22.57], [-4.03, 1.98, 23.95], [-7.99, 9.98, 24.0], [-5.99, 1.99, 25.38], [-9.99, 9.93, 25.41], [-1.96, -0.08, 26.74], [-6.06, 0.0, 26.77], [-4.0, -0.16, 27.97], [-5.2, 1.56, 46.92], [-6.06, 11.3, 46.65], [-3.3, 1.12, 46.14], [-8.81, 2.68, 44.85], [-8.09, 0.52, 44.85], [-9.03, 10.09, 44.74], [-6.03, 11.07, 42.95], [-5.12, 1.48, 42.91], [-5.8, 3.66, 42.88], [-5.77, 0.33, 41.05], [-8.99, 10.17, 41.01], [-8.04, 0.41, 41.0], [-5.05, 1.41, 39.18], [-5.99, 11.17, 39.17], [-2.78, 1.33, 39.13], [-8.77, 2.66, 37.32], [-8.11, 0.47, 37.28], [-9.0, 10.07, 37.27], [-6.0, 11.07, 35.44], [-5.12, 1.47, 35.43], [-5.78, 3.66, 35.4], [-5.63, 0.22, 33.64], [-8.9, 10.07, 33.49], [-7.87, 0.22, 33.44], [-4.84, 1.27, 31.82], [-5.07, 11.62, 30.62], [-2.61, 1.14, 31.29], [-11.77, 3.79, 28.55], [-8.0, 1.7, 29.81], [-8.18, 10.45, 29.62], [-11.19, -0.43, 46.92], [-12.05, 9.3, 46.65], [-9.29, -0.88, 46.14], [-2.82, 4.68, 44.85], [-2.09, 2.52, 44.85], [-15.03, 8.09, 44.74], [-12.02, 9.07, 42.95], [-11.12, -0.52, 42.91], [-11.8, 1.66, 42.88], [-11.77, -1.67, 41.05], [-14.98, 8.17, 41.01], [-2.05, 2.41, 41.0], [-11.04, -0.59, 39.18], [-11.98, 9.17, 39.17], [-8.77, -0.67, 39.13], [-2.78, 4.65, 37.32], [-2.12, 2.47, 37.28], [-14.99, 8.08, 37.27], [-11.99, 9.07, 35.44], [-11.11, -0.53, 35.43], [-11.77, 1.66, 35.4], [-11.57, -1.48, 33.42], [-14.89, 8.35, 33.5], [-1.83, 2.54, 32.91], [-10.8, 0.0, 31.85], [-8.05, -1.69, 29.89], [-8.6, 0.02, 31.32], [-3.99, 4.13, 28.24], [-3.52, 1.92, 29.15], [-11.96, -1.64, 29.35], [-7.2, 7.56, 46.92], [-4.06, 5.3, 46.65], [-5.3, 7.11, 46.14], [-10.81, 8.67, 44.85], [-10.08, 6.52, 44.85], [-7.04, 4.1, 44.74], [-4.03, 5.07, 42.95], [-7.12, 7.47, 42.91], [-7.8, 9.65, 42.88], [-7.77, 6.32, 41.05], [-6.99, 4.18, 41.01], [-10.04, 6.4, 41.0], [-7.04, 7.4, 39.18], [-3.99, 5.17, 39.17], [-4.77, 7.32, 39.13], [-10.77, 8.65, 37.32], [-10.11, 6.46, 37.28], [-7.0, 4.08, 37.27], [-4.0, 5.08, 35.44], [-7.12, 7.46, 35.43], [-7.77, 9.65, 35.4], [-7.61, 6.44, 33.46], [-6.89, 4.28, 33.46], [-9.92, 6.63, 33.21], [-6.89, 7.68, 31.66], [-4.08, 5.16, 30.34], [-4.72, 7.18, 31.23], [-7.97, -0.02, 28.22], [-11.93, 6.34, 29.3], [-7.88, 5.48, 29.62], [-13.19, 5.56, 46.92], [-10.05, 3.3, 46.65], [-11.29, 5.11, 46.14], [-4.82, 10.67, 44.85], [-4.09, 8.51, 44.85], [-13.03, 2.1, 44.74], [-10.02, 3.08, 42.95], [-13.12, 5.47, 42.91], [-13.8, 7.66, 42.88], [-13.77, 4.32, 41.05], [-12.98, 2.18, 41.01], [-4.05, 8.4, 41.0], [-13.04, 5.4, 39.18], [-9.99, 3.18, 39.17], [-10.77, 5.32, 39.13], [-4.78, 10.65, 37.32], [-4.12, 8.46, 37.28], [-12.99, 2.08, 37.27], [-10.0, 3.08, 35.44], [-13.11, 5.47, 35.43], [-13.77, 7.65, 35.4], [-13.84, 4.25, 33.67], [-12.87, 2.21, 33.48], [-4.05, 7.84, 33.34], [-13.33, 5.73, 32.04], [-10.61, 3.7, 30.73], [-11.11, 5.63, 31.62], [-0.27, 0.23, 28.42], [-3.74, 8.7, 29.81], [-12.5, 1.66, 29.36]], "relaxed_positions_A": [[-7.99, -0.0, 6.84], [-7.99, 5.71, 6.89], [-7.99, 2.28, 6.89], [-9.99, 5.99, 8.38], [-9.99, 1.99, 8.38], [-5.99, 3.99, 9.82], [-10.0, 3.99, 9.82], [-7.99, 0.0, 11.23], [-7.99, 4.0, 11.23], [-7.99, 5.99, 12.65], [-7.99, 2.0, 12.65], [-9.99, 5.99, 14.07], [-9.99, 2.0, 14.07], [-5.99, 4.0, 15.48], [-9.99, 4.0, 15.48], [-7.99, 0.0, 16.91], [-7.99, 4.0, 16.91], [-7.99, 5.99, 18.33], [-7.99, 2.0, 18.33], [-9.99, 5.99, 19.74], [-9.99, 2.0, 19.74], [-5.99, 4.0, 21.16], [-9.99, 4.0, 21.16], [-7.99, -0.01, 22.58], [-7.99, 4.02, 22.57], [-8.0, 6.0, 24.02], [-7.98, 2.01, 23.97], [-9.99, 6.1, 25.47], [-9.97, 2.01, 25.37], [-5.91, 4.0, 26.81], [-10.07, 3.99, 26.82], [-7.99, 4.23, 27.91], [-11.99, 4.0, 6.84], [-7.99, -2.28, 6.89], [-11.99, 6.28, 6.89], [-9.99, -2.0, 8.38], [-13.99, 5.99, 8.38], [-9.98, 7.99, 9.82], [-13.99, 7.99, 9.82], [-11.99, 4.0, 11.23], [-11.99, 7.99, 11.23], [-7.99, -2.0, 12.65], [-11.99, 5.99, 12.65], [-9.99, -2.0, 14.07], [-13.99, 5.99, 14.07], [-9.99, 7.99, 15.48], [-13.99, 7.99, 15.48], [-11.99, 4.0, 16.91], [-11.99, 7.99, 16.91], [-7.99, -2.0, 18.33], [-11.99, 5.99, 18.33], [-9.99, -2.0, 19.74], [-13.99, 5.99, 19.74], [-9.99, 7.99, 21.16], [-13.99, 7.99, 21.16], [-11.98, 4.02, 22.57], [-11.99, 8.0, 22.57], [-8.01, -2.01, 24.02], [-11.98, 6.02, 24.02], [-10.03, -2.0, 25.43], [-13.99, 6.01, 25.43], [-9.66, 8.05, 26.97], [-14.17, 8.0, 26.94], [-11.9, 7.9, 27.59], [-4.0, 11.99, 6.84], [-11.99, 1.71, 6.89], [-11.99, -1.71, 6.89], [-2.0, 5.99, 8.38], [-2.0, 1.99, 8.38], [-9.98, -0.0, 9.82], [-2.0, 3.99, 9.82], [0.0, 0.0, 11.23], [-11.99, 0.0, 11.23], [-11.99, 2.0, 12.65], [-11.99, -2.0, 12.65], [-2.0, 5.99, 14.07], [-2.0, 2.0, 14.07], [-9.99, 0.0, 15.48], [-2.0, 4.0, 15.48], [0.0, 0.0, 16.91], [-11.99, 0.0, 16.91], [-11.99, 2.0, 18.33], [-11.99, -2.0, 18.33], [-2.0, 5.99, 19.74], [-2.0, 2.0, 19.74], [-9.99, 0.0, 21.16], [-2.0, 4.0, 21.16], [-15.99, 7.98, 22.58], [-11.99, -0.0, 22.56], [-11.96, 2.01, 23.96], [-12.01, -2.0, 23.99], [-13.96, 2.06, 25.33], [-2.05, 1.96, 25.37], [-9.93, 0.04, 26.8], [-2.13, 4.03, 26.68], [-12.06, 0.06, 27.85], [-4.0, 4.0, 6.84], [-4.0, 9.7, 6.89], [-4.0, 6.28, 6.89], [-6.0, 9.99, 8.38], [-5.99, 5.99, 8.38], [-13.98, 3.99, 9.82], [-6.0, 7.99, 9.82], [-4.0, 4.0, 11.23], [-4.0, 7.99, 11.23], [-4.0, 9.99, 12.65], [-4.0, 5.99, 12.65], [-5.99, 9.99, 14.07], [-5.99, 5.99, 14.07], [-13.99, 4.0, 15.48], [-5.99, 7.99, 15.48], [-4.0, 4.0, 16.91], [-4.0, 7.99, 16.91], [-4.0, 9.99, 18.33], [-4.0, 5.99, 18.33], [-5.99, 9.99, 19.74], [-5.99, 5.99, 19.74], [-13.99, 4.0, 21.16], [-5.99, 7.99, 21.16], [-4.0, 4.01, 22.57], [-3.99, 8.0, 22.56], [-3.99, 9.97, 24.0], [-4.01, 6.02, 23.99], [-5.98, 9.84, 25.42], [-5.99, 6.08, 25.44], [-13.75, 4.0, 26.86], [-6.26, 7.96, 27.02], [-4.0, 8.05, 27.6], [-7.99, 7.99, 6.84], [-4.0, 1.71, 6.89], [-7.99, 10.27, 6.89], [-6.0, 2.0, 8.38], [-9.99, 9.99, 8.38], [-1.99, -0.0, 9.82], [-6.0, -0.0, 9.82], [-7.99, 7.99, 11.23], [-4.0, 0.0, 11.23], [-4.0, 2.0, 12.65], [-7.99, 9.99, 12.65], [-5.99, 2.0, 14.07], [-9.99, 9.99, 14.07], [-2.0, 0.0, 15.48], [-5.99, 0.0, 15.48], [-7.99, 7.99, 16.91], [-4.0, 0.0, 16.91], [-4.0, 2.0, 18.33], [-7.99, 9.99, 18.33], [-5.99, 2.0, 19.74], [-9.99, 9.99, 19.74], [-2.0, 0.0, 21.16], [-5.99, 0.0, 21.16], [-7.99, 7.99, 22.58], [-3.99, -0.03, 22.57], [-4.02, 1.98, 23.95], [-7.98, 9.98, 23.99], [-5.99, 1.99, 25.38], [-9.98, 9.92, 25.41], [-1.95, -0.08, 26.75], [-6.06, -0.01, 26.77], [-4.0, -0.17, 27.96], [-5.2, 1.55, 46.9], [-6.06, 11.28, 46.63], [-3.3, 1.1, 46.12], [-8.81, 2.66, 44.83], [-8.08, 0.51, 44.82], [-9.03, 10.08, 44.72], [-6.02, 11.05, 42.92], [-5.12, 1.46, 42.88], [-5.8, 3.64, 42.86], [-5.77, 0.31, 41.03], [-8.99, 10.15, 40.99], [-8.04, 0.39, 40.98], [-5.04, 1.39, 39.16], [-5.99, 11.15, 39.14], [-2.77, 1.31, 39.11], [-8.77, 2.64, 37.29], [-8.11, 0.45, 37.25], [-9.0, 10.06, 37.25], [-6.0, 11.06, 35.42], [-5.12, 1.45, 35.41], [-5.77, 3.64, 35.37], [-5.64, 0.21, 33.61], [-8.91, 10.06, 33.48], [-7.89, 0.21, 33.44], [-4.83, 1.29, 31.84], [-5.06, 11.61, 30.63], [-2.61, 1.13, 31.24], [-11.79, 3.81, 28.51], [-7.97, 1.68, 29.83], [-8.18, 10.46, 29.64], [-11.19, -0.45, 46.9], [-12.05, 9.28, 46.63], [-9.29, -0.9, 46.12], [-2.82, 4.66, 44.83], [-2.09, 2.51, 44.82], [-15.03, 8.08, 44.72], [-12.02, 9.05, 42.92], [-11.12, -0.54, 42.88], [-11.8, 1.65, 42.86], [-11.77, -1.69, 41.03], [-14.98, 8.16, 40.99], [-2.05, 2.39, 40.98], [-11.04, -0.61, 39.16], [-11.98, 9.15, 39.14], [-8.77, -0.69, 39.11], [-2.78, 4.64, 37.29], [-2.12, 2.45, 37.25], [-14.99, 8.06, 37.25], [-11.99, 9.06, 35.42], [-11.11, -0.54, 35.41], [-11.77, 1.64, 35.37], [-11.58, -1.49, 33.38], [-14.9, 8.34, 33.5], [-1.83, 2.52, 32.9], [-10.8, 0.02, 31.86], [-8.05, -1.71, 29.9], [-8.6, 0.03, 31.3], [-3.99, 4.15, 28.23], [-3.5, 1.94, 29.15], [-11.95, -1.65, 29.36], [-7.19, 7.54, 46.9], [-4.06, 5.29, 46.63], [-5.29, 7.09, 46.12], [-10.81, 8.66, 44.83], [-10.08, 6.5, 44.82], [-7.03, 4.08, 44.72], [-4.03, 5.06, 42.92], [-7.12, 7.46, 42.88], [-7.8, 9.64, 42.86], [-7.77, 6.31, 41.03], [-6.99, 4.16, 40.99], [-10.04, 6.39, 40.98], [-7.04, 7.38, 39.16], [-3.99, 5.16, 39.14], [-4.77, 7.3, 39.11], [-10.77, 8.63, 37.29], [-10.11, 6.45, 37.25], [-7.0, 4.06, 37.25], [-4.0, 5.06, 35.42], [-7.11, 7.45, 35.41], [-7.77, 9.64, 35.37], [-7.62, 6.44, 33.42], [-6.91, 4.27, 33.46], [-9.93, 6.62, 33.19], [-6.89, 7.7, 31.68], [-4.11, 5.17, 30.36], [-4.73, 7.19, 31.22], [-7.97, -0.03, 28.21], [-11.89, 6.33, 29.32], [-7.89, 5.48, 29.65], [-13.19, 5.54, 46.9], [-10.05, 3.29, 46.63], [-11.29, 5.1, 46.12], [-4.82, 10.66, 44.83], [-4.09, 8.5, 44.82], [-13.03, 2.08, 44.72], [-10.02, 3.06, 42.92], [-13.11, 5.46, 42.88], [-13.79, 7.64, 42.86], [-13.76, 4.31, 41.03], [-12.98, 2.16, 40.99], [-4.04, 8.38, 40.98], [-13.04, 5.39, 39.16], [-9.98, 3.16, 39.14], [-10.77, 5.31, 39.11], [-4.77, 10.63, 37.29], [-4.11, 8.45, 37.25], [-12.99, 2.07, 37.25], [-9.99, 3.06, 35.42], [-13.11, 5.45, 35.41], [-13.77, 7.64, 35.37], [-13.84, 4.24, 33.63], [-12.89, 2.19, 33.48], [-4.05, 7.84, 33.34], [-13.32, 5.76, 32.04], [-10.59, 3.67, 30.76], [-11.1, 5.62, 31.58], [-0.24, 0.23, 28.41], [-3.73, 8.7, 29.82], [-12.52, 1.69, 29.37]], "largest_force_eV_per_A": 0.053}, "notes_on_the_results": {"warnings": ["AlGaAs₂'s bare levels, and so the dipole, are those of its partly filled plane, and may be far from a real surface's. So may the line-up, where the crystals hardly bond.", "The joined cell has rearranged, moving an atom of Zn in ZnCl₂ by 3.9 Å, and another search could end elsewhere.", "The crystals have begun to react or mix, and the values include that. These atoms have lost at least half of their shortest bonds to their own crystal, and are bonded to the other: 3 Cl of ZnCl₂ (from Zn to Ga).", "Alone, the slab of AlGaAs₂ has rearranged, moving an atom of Ga by 1.2 Å, much as in the joined cell. Its bare levels are that slab's, and the work is measured against it."]}, "run_times": ["structure search with the learned potential PET-MAD and D3 (280 atoms): 746 s on 16 vCPUs (Intel Xeon).", "r²SCAN+rVV10 potentials and edges of a bulk crystal in our DFT code, 2 runs (4 to 12 atoms): 7 s each on 16 vCPUs (AMD EPYC, Intel Xeon).", "HSE06 band edges of a bulk crystal in our DFT code, 2 runs (4 to 12 atoms): 9 to 11 s each on 16 vCPUs (AMD EPYC).", "r²SCAN+rVV10 relaxation of a slab in our DFT code, 5 runs (120 to 280 atoms): 262 to 2,487 s each on 16 vCPUs (Intel Xeon).", "r²SCAN+rVV10 single point of a slab in our DFT code, 5 runs (120 to 280 atoms): 79 to 869 s each on 16 vCPUs (Intel Xeon)."]}